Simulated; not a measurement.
{"material": "amorphous Si₃₉Al₃₂Sc₂₁La₈ oxynitride with 11% N", "family": "silicate, aluminate and oxynitride glasses", "design": {"Al": 32, "Mg": 0, "Sr": 0, "La": 8, "Y": 0, "Sc": 21, "Ta": 0, "Ti": 0, "nitrogen": 11}, "nominal_atomic_percent": {"Si": 14.96, "Al": 12.28, "Sc": 8.06, "La": 3.07, "O": 54.86, "N": 6.78}, "method": "One small cell of this glass, which a learned potential quenched from the melt. r²SCAN in the DFT code relaxed the atoms without spin, in a cell whose volume the potential had set, and HSE06 was run on the result. A gap lies between a cell's highest filled and lowest empty levels at Γ, so tail and defect states count. The formation energy is from the elements' crystals and O₂ and N₂ molecules, with no correction. The quench is many orders of magnitude faster than any real melt's, and the glass has no hydrogen or pores, so a deposited film may be denser or lighter. This composition may crystallise, unmix or lose nitrogen when it is really melted.", "check_against_measurements": "None of these values has been checked against measurements.", "atoms_in_the_cell": {"Al": 10, "La": 2, "N": 6, "O": 44, "Sc": 6, "Si": 13}, "shows_crystalline_order": false, "formation_energy_ev_per_atom": -2.941, "r2scan_gap_ev": 4.287, "hse06_gap_ev": 5.429, "relaxation": {"converged": true, "steps": 7, "energy_change_ev": -0.099, "largest_force_left_ev_per_angstrom": 0.042}, "structure_from_the_learned_potential": {"cubic_cell_side_angstrom": 10.128, "positions_angstrom": {"Al": [[3.094, 9.801, 5.934], [4.265, 0.222, 3.155], [6.918, 0.044, 1.286], [1.275, 2.516, 5.327], [6.188, 2.851, 2.697], [0.286, 5.464, 2.793], [5.135, 5.85, 10.005], [1.945, 2.559, 2.256], [4.542, 8.029, 1.779], [1.212, 4.404, 7.78]], "La": [[4.09, 3.232, 5.105], [3.388, 6.715, 6.926]], "N": [[7.306, 1.838, 1.587], [6.724, 0.675, 6.926], [9.267, 6.574, 1.698], [0.653, 8.869, 2.883], [7.331, 2.436, 8.839], [7.063, 5.809, 4.636]], "O": [[4.832, 3.342, 7.289], [5.443, 9.607, 2.021], [1.552, 6.457, 3.497], [9.813, 0.686, 8.036], [3.133, 3.113, 1.019], [2.429, 1.229, 5.686], [9.732, 1.97, 5.247], [0.424, 1.456, 2.369], [2.328, 4.503, 9.163], [3.291, 8.594, 2.918], [5.167, 6.111, 8.222], [7.163, 9.997, 9.631], [0.782, 6.068, 7.551], [5.392, 7.01, 2.859], [8.298, 4.182, 0.792], [9.534, 4.692, 4.13], [7.496, 3.126, 3.917], [9.596, 1.903, 0.076], [7.874, 3.918, 6.346], [1.215, 4.435, 1.621], [4.697, 9.984, 5.016], [3.285, 9.068, 7.512], [2.703, 0.775, 2.281], [6.703, 6.382, 0.517], [3.609, 5.83, 0.879], [4.093, 8.271, 0.113], [6.569, 8.306, 5.657], [8.62, 6.882, 6.533], [2.061, 1.673, 9.007], [4.907, 1.846, 3.319], [8.635, 5.798, 9.003], [9.694, 8.121, 8.653], [1.982, 3.819, 6.357], [10.121, 3.204, 8.057], [2.06, 3.122, 3.867], [2.273, 8.386, 5.214], [1.161, 9.777, 0.386], [8.663, 7.917, 4.051], [5.338, 4.087, 9.793], [8.454, 9.275, 1.66], [4.385, 5.71, 5.058], [7.306, 0.365, 4.329], [5.373, 4.365, 3.073], [4.848, 0.994, 9.092]], "Sc": [[6.403, 4.311, 7.999], [8.713, 1.48, 3.525], [3.912, 2.847, 9.076], [9.333, 9.64, 9.68], [8.486, 1.994, 6.916], [3.195, 9.752, 9.362]], "Si": [[9.458, 6.738, 7.91], [8.22, 5.817, 0.522], [5.52, 5.793, 3.852], [0.46, 1.862, 8.864], [8.066, 4.421, 4.775], [7.741, 7.263, 5.218], [1.229, 0.048, 1.965], [8.073, 2.645, 0.264], [9.237, 8.084, 2.536], [6.352, 9.934, 5.519], [2.564, 4.628, 0.682], [6.428, 0.953, 8.572], [1.93, 7.997, 3.66]]}}, "structure_relaxed_by_dft": {"cubic_cell_side_angstrom": 10.128, "positions_angstrom": {"Al": [[3.093, 9.816, 5.951], [4.268, 0.221, 3.15], [6.918, 0.035, 1.293], [1.289, 2.53, 5.342], [6.196, 2.851, 2.679], [0.295, 5.482, 2.812], [5.143, 5.792, 10.011], [1.95, 2.56, 2.264], [4.514, 8.029, 1.783], [1.209, 4.408, 7.777]], "La": [[4.111, 3.254, 5.079], [3.423, 6.718, 6.931]], "N": [[7.319, 1.828, 1.579], [6.702, 0.655, 6.942], [9.26, 6.571, 1.716], [0.649, 8.886, 2.888], [7.338, 2.421, 8.828], [7.075, 5.796, 4.621]], "O": [[4.828, 3.309, 7.301], [5.443, 9.595, 2.022], [1.547, 6.483, 3.528], [9.808, 0.685, 8.037], [3.115, 3.116, 1.013], [2.446, 1.245, 5.699], [9.746, 1.977, 5.244], [0.415, 1.476, 2.378], [2.338, 4.517, 9.158], [3.293, 8.597, 2.954], [5.152, 6.07, 8.235], [7.161, 9.991, 9.64], [0.764, 6.067, 7.558], [5.399, 7.01, 2.842], [8.29, 4.181, 0.78], [9.546, 4.7, 4.14], [7.508, 3.131, 3.901], [9.613, 1.93, 0.071], [7.879, 3.893, 6.338], [1.216, 4.475, 1.624], [4.703, 9.986, 5.013], [3.322, 9.071, 7.521], [2.694, 0.77, 2.277], [6.695, 6.345, 0.516], [3.629, 5.818, 0.88], [4.034, 8.305, 0.13], [6.574, 8.303, 5.645], [8.617, 6.881, 6.527], [2.062, 1.662, 8.97], [4.913, 1.846, 3.299], [8.631, 5.803, 9.006], [9.679, 8.119, 8.642], [2.013, 3.84, 6.366], [0.008, 3.184, 8.024], [2.061, 3.13, 3.872], [2.259, 8.412, 5.24], [1.128, 9.799, 0.379], [8.651, 7.924, 4.049], [5.347, 4.038, 9.781], [8.456, 9.263, 1.647], [4.408, 5.729, 5.053], [7.336, 0.378, 4.365], [5.372, 4.364, 3.072], [4.84, 0.991, 9.12]], "Sc": [[6.37, 4.285, 7.973], [8.723, 1.492, 3.539], [3.908, 2.836, 9.05], [9.304, 9.631, 9.653], [8.478, 1.966, 6.898], [3.182, 9.774, 9.363]], "Si": [[9.445, 6.732, 7.913], [8.221, 5.817, 0.525], [5.532, 5.796, 3.839], [0.465, 1.86, 8.853], [8.081, 4.411, 4.777], [7.738, 7.254, 5.212], [1.206, 0.071, 1.956], [8.088, 2.638, 0.254], [9.231, 8.091, 2.537], [6.348, 9.929, 5.525], [2.559, 4.634, 0.68], [6.42, 0.949, 8.584], [1.925, 8.021, 3.69]]}}, "run_times": ["a learned potential's quench at 7 K/ps in LAMMPS, 4 melts to a run, 4 runs (399 to 401 atoms): 5,808 to 5,975 s each on 4 vCPUs (AMD EPYC).", "a learned potential's quench of 6 small cells in LAMMPS (81 atoms): 342 s on 4 vCPUs (AMD EPYC).", "r²SCAN relaxation, 6 runs (81 to 83 atoms): 31 to 103 s each on 16 vCPUs (AMD EPYC, Intel Xeon).", "r²SCAN single point, 6 runs (81 to 83 atoms): 6 to 10 s each on 16 vCPUs (AMD EPYC).", "HSE06 single point, 6 runs (81 to 83 atoms): 14 to 35 s each on 16 vCPUs (AMD EPYC, Intel Xeon)."]}